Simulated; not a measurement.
{"material": "P4/nmm ZrSiSe(001) on R-3m NaHoS₂(10-14)", "family": "metals on semiconductors and insulators", "design": {"substrate": "NaHoS2", "film": "ZrSiSe", "fit": 1}, "method": "One abrupt interface between two stoichiometric slabs in vacuum, at 0 K, with the film strained to the substrate. Indices are on the axes of each space group's standard setting. Each crystal was relaxed beforehand in r²SCAN+rVV10 in VASP. The learned potential PET-MAD ranked its faces and endings, and with D3 chose the arrangement, and but for magnetic metals and some other magnets set the film's thinning and inner displacements and each slab's far face, which DFT holds as they are. r²SCAN+rVV10 in our DFT code (PAW, 480 eV, dipole correction) relaxed up to 6 Å on each side of the interface, and the same atoms of each slab alone, for up to three pairs of endings. The values are those of the pair with the highest work of separation less the cost of its two cuts, which is the potential's less what the bare slabs gain in DFT. Band edges are those of the unstrained bulk crystals in HSE06, plus any spin–orbit shift from r²SCAN in VASP, lined up by the atoms' potentials in each slab's middle, and followed to the interface along any field there.", "check_against_measurements": {"summary": "The barriers were compared with published measurements on 249 pairs, whatever face was measured and with a pair's two barriers related by its measured gap, and were 0.45 eV off for electrons and 0.53 for holes (root mean square), with the largest misses on wide gaps. Their differences between two substrates under one metal beat predicting none, though for electrons only narrowly without the gaps of over 5 eV, but those between two metals on one substrate didn't: they were 0.44 eV off against 0.38, though 70% of those measured at 0.2 eV or more had the right sign. The works were compared with those of 62 pairs, mostly from liquid drops on ceramics or glass and then raised by 28% (the median by which the solid metals' calculated surface energies exceed their liquids' measured surface tensions), and were 0.76 J/m² too high on average, most of all on nitrides, SiC and diamond, and their differences were worse than predicting none (1.04 against 0.54 J/m²). The dipole is unchecked. Where two metals' barriers were calculated to differ by 0.65 eV or more, the measured difference was typically a third of that, so a ranking of metals is the calculation's, and may not hold in real contacts. The 25 electron barriers that were calculated at 0.6 eV or less, with 1.5 eV or more for holes, were 0.5 eV too low on average. About a fifth of the library was added after this comparison: most of its magnets, ordered alloys and semimetals, every crystal of over 24 atoms, and those with Pr, Nd or a noble gas. Eleven electron barriers with those metals, seven of them Cr's, were then 0.77 eV off, or 0.43 without Cr on BN, which was 2.2 eV too low. Three more were stopped unfinished.", "properties": {"electron barrier": {"bar": "missed, with an error in a change of substrate of 0.63 eV, against a bar of 0.40 and 1.31 for predicting no change", "least_change_taken_as_resolved": "0.65 eV"}, "hole barrier": {"bar": "missed, with an error in a change of substrate of 0.80 eV, against a bar of 0.40 and 1.71 for predicting no change", "least_change_taken_as_resolved": "0.8 eV"}}, "failed": {"a barrier's change between two metals on one substrate": "an error of 0.44 eV, against a bar of 0.40 and 0.38 for predicting no change", "work of separation": "an error in a change of 1.04 J/m², against a bar of 0.45 and 0.54 for predicting no change"}}, "known_limit": "Against measurements of liquid metals on crystals with a gap, this method's works of separation did worse than predicting no change. They are those of ideal, clean faces, and can be many times the measured ones, above all on diamond, SiC and nitrides. Where our DFT code holds a lanthanide's 4f shell in the core, it uses pslibrary's PAW files with an added f projector. That projector was set by agreement with VASP, so a repeat in VASP isn't wholly independent.", "warnings": ["The 4f electrons of Ho are held in the core, as for a trivalent atom, by pslibrary's PAW files with an added f projector that was set by agreement with VASP.", "Nothing tests how far the two crystals would react in time, or whether this interface could be grown. Other faces, endings or oxygen contents can give very different values."], "caution": "Some of these results are doubtful; see the notes after them.", "substrate": {"formula": "NaHoS2", "space_group": "R-3m", "lattice_lengths_A": [3.932, 3.932, 19.651], "face": "(10-14)", "cells_in_the_ending": 1, "outer_planes_before_relaxing": "NaHoS₂, NaHoS₂ at 2.9 Å", "on_the_relaxed_bare_face": "each element's outermost atom lies at a depth of 0.0 Å for S, 0.1 Å for Na and 0.3 Å for Ho", "hse06_gap_eV": 3.11, "r2scan_rvv10_gap_without_spin_orbit_coupling_eV": 2.61, "spin_orbit_coupling_included": true, "bare_ionisation_energy_eV": 5.76, "bare_electron_affinity_eV": 2.65}, "film": {"formula": "ZrSiSe", "space_group": "P4/nmm", "lattice_lengths_A": [3.61, 3.61, 8.538], "face": "(001)", "cells_in_the_ending": 1, "outer_planes_before_relaxing": "Se, Zr at 1.0 Å", "on_the_relaxed_bare_face": "each element's outermost atom lies at a depth of 0.0 Å for Se, 1.2 Å for Zr and 3.3 Å for Si", "note": "The lattice lengths are the unstrained crystal's, and the bare levels the strained film's.", "bare_work_function_eV": 4.87}, "fit": "5 cells of ZrSiSe(001) on 2 of NaHoS₂(10-14), with [2-10] along [1-210], in 62.7 Å² and 116 atoms; the film is strained by −1.2% and −2.6% in the plane and +2.7% along its normal", "values": {"electron_barrier_eV": 2.27, "hole_barrier_eV": 0.84, "work_of_separation_J_per_m2": 0.36, "shortest_distance_across_A": 3.3, "interface_dipole_eV": -0.05}, "standard_errors": {}, "definitions": {"electron_barrier_eV": "The substrate's conduction edge less the Fermi level.", "hole_barrier_eV": "The Fermi level less the substrate's valence edge.", "work_of_separation_J_per_m2": "The energy to part the interface into two relaxed slabs, with the film still strained.", "shortest_distance_across_A": "The shortest distance between an atom of the substrate and one of the film.", "interface_dipole_eV": "How far joining raises the film's levels against the substrate's, from where a common vacuum level puts them."}, "search": ["the learned potential PET-MAD, with D3's dispersion, relaxed 32 placings, and has a work of separation of 0.43 J/m² for this one", "NaHoS₂ ends, before relaxing and in one cell of its face, in NaHoS₂, NaHoS₂ at 2.9 Å", "ZrSiSe ends, before relaxing and in one cell of its face, in Se, Zr at 1.0 Å", "the potential has no spin, and was given Y in place of Ho"], "other_endings": [], "bonding": "shortest distance across 3.30 Å (Se–Ho, the film's atom first); contacts within 1.17 times their covalent radii and 0.7 Å of both atoms' shortest: Se–Ho 3.2 per nm² at 3.30–3.36 Å", "structure": {"cell_A": [[7.865, 0.0, 0.0], [0.0, 7.97, 0.0], [0.0, 0.0, 50.4]], "symbols": "S Na Ho S S Na Ho S S Na Ho S S Na Ho S S Na Ho S S Na Ho S S Na Ho S S Na Ho S S Na Ho S S Na Ho S S Na Ho S S Na Ho S S Na Ho S S Na Ho S Se Zr Si Si Zr Se Se Zr Si Si Zr Se Se Zr Si Si Zr Se Se Zr Si Si Zr Se Se Zr Si Si Zr Se Se Zr Si Si Zr Se Se Zr Si Si Zr Se Se Zr Si Si Zr Se Se Zr Si Si Zr Se Se Zr Si Si Zr Se", "substrate_atoms": 56, "positions_from_the_learned_potential_A": [[1.97, 6.38, 7.42], [0.0, 4.3, 7.55], [0.0, 0.18, 7.71], [1.97, 2.11, 7.63], [3.93, 0.34, 10.36], [1.96, 6.21, 10.35], [1.97, 2.27, 10.36], [7.86, 4.14, 10.45], [1.97, 2.31, 13.13], [0.0, 0.21, 13.2], [0.0, 4.19, 13.2], [1.97, 6.08, 13.28], [3.93, 4.25, 15.92], [1.97, 2.15, 16.0], [1.97, 6.13, 16.0], [0.0, 0.05, 16.07], [1.97, 6.19, 18.72], [0.0, 4.09, 18.8], [0.0, 0.1, 18.8], [1.97, 1.99, 18.87], [3.93, 0.14, 21.53], [1.95, 6.03, 21.66], [1.97, 2.04, 21.65], [0.01, 3.93, 21.69], [1.99, 2.14, 24.36], [7.86, 7.94, 24.45], [3.92, 4.1, 24.37], [1.92, 5.86, 24.55], [5.9, 6.38, 7.42], [3.94, 4.3, 7.55], [3.93, 0.18, 7.71], [5.9, 2.11, 7.63], [0.0, 0.34, 10.36], [5.9, 6.21, 10.35], [5.9, 2.27, 10.36], [3.93, 4.14, 10.45], [5.9, 2.31, 13.13], [3.93, 0.21, 13.2], [3.93, 4.19, 13.2], [5.9, 6.08, 13.28], [7.86, 4.25, 15.92], [5.9, 2.15, 16.0], [5.9, 6.13, 16.0], [3.93, 0.05, 16.07], [5.9, 6.19, 18.72], [3.93, 4.09, 18.8], [3.93, 0.1, 18.8], [5.9, 1.99, 18.87], [7.86, 0.15, 21.53], [5.9, 6.03, 21.64], [5.9, 2.04, 21.64], [3.92, 3.94, 21.67], [5.9, 2.15, 24.33], [3.92, 7.95, 24.46], [7.86, 4.05, 24.39], [5.89, 5.86, 24.43], [1.32, 5.55, 42.98], [3.68, 4.75, 41.81], [2.9, 6.34, 39.66], [2.11, 3.95, 39.65], [1.33, 5.55, 37.49], [3.68, 4.75, 36.41], [1.33, 5.55, 34.14], [3.69, 4.75, 33.06], [2.9, 6.35, 30.9], [2.11, 3.96, 30.89], [1.32, 5.56, 28.73], [3.71, 4.73, 27.57], [2.89, 2.36, 42.98], [5.25, 1.56, 41.81], [4.47, 3.15, 39.66], [3.68, 0.76, 39.65], [2.9, 2.36, 37.49], [5.26, 1.56, 36.41], [2.9, 2.36, 34.14], [5.26, 1.57, 33.06], [4.47, 3.16, 30.9], [3.68, 0.77, 30.9], [2.89, 2.36, 28.75], [5.25, 1.55, 27.63], [6.04, 3.95, 42.98], [0.53, 3.15, 41.81], [7.61, 4.75, 39.66], [6.83, 2.36, 39.65], [6.04, 3.95, 37.49], [0.54, 3.16, 36.41], [6.04, 3.96, 34.14], [0.54, 3.16, 33.06], [7.62, 4.76, 30.9], [6.83, 2.37, 30.9], [6.04, 3.96, 28.76], [0.51, 3.18, 27.56], [7.61, 0.76, 42.98], [2.11, 7.94, 41.81], [1.32, 1.56, 39.66], [0.53, 7.14, 39.65], [7.62, 0.76, 37.49], [2.11, 7.94, 36.41], [7.62, 0.77, 34.14], [2.11, 7.94, 33.06], [1.32, 1.57, 30.9], [0.54, 7.15, 30.9], [7.62, 0.77, 28.76], [2.11, 7.96, 27.59], [4.46, 7.14, 42.98], [6.82, 6.34, 41.81], [6.04, 7.94, 39.66], [5.25, 5.54, 39.65], [4.47, 7.14, 37.49], [6.83, 6.34, 36.41], [4.47, 7.15, 34.14], [6.83, 6.35, 33.06], [6.04, 7.94, 30.91], [5.26, 5.55, 30.9], [4.47, 7.15, 28.76], [6.84, 6.37, 27.63]], "relaxed_positions_A": [[1.97, 6.38, 7.42], [0.0, 4.3, 7.55], [0.0, 0.18, 7.71], [1.97, 2.11, 7.63], [3.93, 0.34, 10.36], [1.96, 6.21, 10.35], [1.97, 2.27, 10.36], [7.86, 4.14, 10.45], [1.97, 2.31, 13.13], [0.0, 0.21, 13.2], [0.0, 4.19, 13.2], [1.97, 6.08, 13.28], [3.93, 4.25, 15.92], [1.97, 2.15, 16.0], [1.97, 6.13, 16.0], [0.0, 0.05, 16.07], [1.97, 6.19, 18.72], [0.0, 4.09, 18.8], [0.0, 0.1, 18.8], [1.97, 1.99, 18.87], [3.93, 0.16, 21.52], [1.95, 6.04, 21.64], [1.97, 2.03, 21.62], [0.01, 3.92, 21.66], [1.99, 2.13, 24.34], [7.86, 7.92, 24.39], [3.92, 4.08, 24.31], [1.92, 5.83, 24.55], [5.9, 6.38, 7.42], [3.94, 4.3, 7.55], [3.93, 0.18, 7.71], [5.9, 2.11, 7.63], [0.0, 0.34, 10.36], [5.9, 6.21, 10.35], [5.9, 2.27, 10.36], [3.93, 4.14, 10.45], [5.9, 2.31, 13.13], [3.93, 0.21, 13.2], [3.93, 4.19, 13.2], [5.9, 6.08, 13.28], [7.86, 4.25, 15.92], [5.9, 2.15, 16.0], [5.9, 6.13, 16.0], [3.93, 0.05, 16.07], [5.9, 6.19, 18.72], [3.93, 4.09, 18.8], [3.93, 0.1, 18.8], [5.9, 1.99, 18.87], [7.86, 0.16, 21.52], [5.9, 6.03, 21.61], [5.9, 2.03, 21.61], [3.92, 3.93, 21.66], [5.9, 2.15, 24.31], [3.91, 7.94, 24.4], [7.86, 4.03, 24.31], [5.88, 5.83, 24.45], [1.32, 5.55, 42.98], [3.68, 4.75, 41.81], [2.89, 6.35, 39.66], [2.1, 3.95, 39.65], [1.32, 5.55, 37.49], [3.68, 4.76, 36.41], [1.32, 5.56, 34.14], [3.68, 4.76, 33.06], [2.89, 6.35, 30.89], [2.11, 3.96, 30.88], [1.33, 5.56, 28.71], [3.71, 4.73, 27.53], [2.89, 2.36, 42.98], [5.25, 1.56, 41.81], [4.47, 3.16, 39.66], [3.68, 0.77, 39.65], [2.9, 2.36, 37.49], [5.25, 1.57, 36.41], [2.9, 2.37, 34.14], [5.26, 1.57, 33.06], [4.46, 3.16, 30.89], [3.68, 0.77, 30.89], [2.89, 2.37, 28.73], [5.24, 1.55, 27.62], [6.03, 3.96, 42.98], [0.53, 3.16, 41.81], [7.61, 4.75, 39.66], [6.82, 2.36, 39.65], [6.04, 3.96, 37.49], [0.54, 3.16, 36.41], [6.04, 3.96, 34.14], [0.54, 3.17, 33.06], [7.62, 4.76, 30.89], [6.83, 2.37, 30.89], [6.04, 3.96, 28.74], [0.5, 3.18, 27.52], [7.61, 0.77, 42.98], [2.1, 7.94, 41.81], [1.32, 1.57, 39.66], [0.53, 7.14, 39.65], [7.61, 0.77, 37.49], [2.11, 7.94, 36.41], [7.62, 0.77, 34.14], [2.11, 7.95, 33.06], [1.32, 1.58, 30.89], [0.54, 7.15, 30.89], [7.61, 0.78, 28.74], [2.11, 7.96, 27.57], [4.46, 7.14, 42.98], [6.82, 6.35, 41.81], [6.04, 7.94, 39.66], [5.25, 5.55, 39.65], [4.47, 7.15, 37.49], [6.83, 6.35, 36.41], [4.47, 7.15, 34.14], [6.83, 6.35, 33.06], [6.04, 7.95, 30.9], [5.25, 5.55, 30.89], [4.47, 7.15, 28.74], [6.84, 6.38, 27.62]], "largest_force_eV_per_A": 0.03}, "notes_on_the_results": {"warnings": ["ZrSiSe has few states at its Fermi level, which its faces, strain or doping can therefore move, and it's calculated without spin–orbit coupling."]}, "run_times": ["structure search with the learned potential PET-MAD and D3 (116 atoms): 125 s on 16 vCPUs (AMD EPYC).", "r²SCAN+rVV10 potentials and edges of a bulk crystal in our DFT code (4 atoms): 4 s on 16 vCPUs (AMD EPYC).", "HSE06 band edges of a bulk crystal in our DFT code (4 atoms): 23 s on 16 vCPUs (Intel Xeon).", "r²SCAN+rVV10 relaxation of a slab in our DFT code, 3 runs (56 to 116 atoms): 54 to 885 s each on 16 vCPUs (Intel Xeon).", "r²SCAN+rVV10 single point of a slab in our DFT code (116 atoms): 438 s on 60 vCPUs (Intel Xeon).", "r²SCAN+rVV10 single point of a slab in our DFT code, 2 runs (56 to 60 atoms): 176 to 233 s each on 16 vCPUs (Intel Xeon)."]}